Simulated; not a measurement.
{"formula": "SrY2PtO6", "space_group": "P2_1/c", "property": "effective masses", "method": {"name": "r²SCAN without spin–orbit coupling or phonons, as the bare bands' conductivity masses, averaged over each edge's carriers at 300 K", "program": "The DFT code and BoltzTraP2 26.3.1", "known_error": "We have no test on the edges of a gap that may lie between d levels, whose masses depend strongly on the functional."}, "notes": ["A carrier's mass is the harmonic mean over directions.", "The distance to the next band is the least at one k-point, among the states within 0.1 eV of the edge.", "Spin–orbit coupling on its heavy atoms can change the masses markedly.", "Coordinates of k are in the reciprocal axes of the conventional cell.", "The remaining notes are on the crystal's structure and ground state.", "In our tests on compounds of Rh, Ir, Pd, Pt or Au with oxygen or a halogen, the gap in r²SCAN was typically 30 to 50% narrower than HSE06's, which may itself be too wide.", "With spin–orbit coupling a gap in r²SCAN is usually too narrow, so it needn't be nearer the real one than the gap without."], "caution": "The crystal's structure or ground state is in some doubt; see the notes after the results.", "values": {"electron_mass_mₑ": 2.2, "electron_masses_by_direction_mₑ": {"along b": 1.5, "at 11° from the normal to the bc plane": 2.4, "at 11° from c": 4.0}, "electron_density_of_states_mass_mₑ": 3.3, "effective_density_of_conduction_states_at_300_K_per_cm3": 1.5e+20, "conduction_bottom_at": "Γ", "distance_to_the_next_conduction_band_eV": 0.0, "hole_mass_mₑ": 2.9, "hole_masses_by_direction_mₑ": {"at 3° from a": 1.5, "along b": 4.5, "at 3° from the normal to the ab plane": 7.7}, "hole_density_of_states_mass_mₑ": 3.0, "effective_density_of_valence_states_at_300_K_per_cm3": 1.3e+20, "valence_top_at": "zone-boundary point k = (0.5, 0, −1)", "distance_to_the_next_valence_band_eV": 0.0}, "structure": {"cell": {"a": 5.551, "b": 6.01, "c": 9.994, "beta": 124.19}, "sites": [["Sr", "2a", 0, 0, 0], ["Y", "4e", 0.2284, 0.0373, 0.7188], ["Pt", "2d", 0.5, 0, 0.5], ["O", "4e", 0.1468, 0.1233, 0.2887], ["O", "4e", 0.2076, 0.6568, 0.0233], ["O", "4e", 0.457, 0.2382, 0.1195]], "relaxed_in": "r²SCAN", "starting_structure": "a guess, made by putting other elements into a known structure and scaling its cell"}, "ground_state": {"method": "r²SCAN", "program": "dft", "energy_above_hull_meV_per_atom": 126, "magnetic_order": "none"}, "notes_on_the_results": {"notes": ["The remaining notes are on the crystal's structure and ground state.", "The crystal's relaxation moved far from the starting structure."]}, "run_times": {"this_property": ["r²SCAN single point with band energies, 6 runs (20 atoms, 36 k-points): from 10 s (bands at 63 k-points) to 25 s (bands at 258 k-points) on 16 vCPUs (AMD EPYC), summing to 1.9 min.", "BoltzTraP2, band interpolation and Boltzmann transport (20 atoms, 9 bands, 632 irreducible k-points): 21 s on 4 vCPUs (AMD EPYC).", "Together these used 32 vCPU-minutes."]}}